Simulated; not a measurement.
{"formula": "Fr2InCl4", "space_group": "I4/mmm", "property": "relaxed structure and formation energy", "method": {"name": "r²SCAN+rVV10", "program": "dft", "known_error": "On compounds with a large volume per atom in our tests, it missed measured formation enthalpies by 0.06 eV per atom and volumes by 1.7% on average."}, "notes": ["A learned potential took the relaxation's first steps, and DFT finished it. No distortion of lower symmetry was looked for, except any that an order of spins or orbitals brings, so the crystal may be unstable against one.", "The values with spin–orbit coupling rest on a further run, with no atom moved. All the others leave it out.", "The hull is built from a list of measured and predicted phases of these elements, in the same method. Most of those were relaxed by a learned potential and then loosely by DFT, which in a few left the potential's cell as it was.", "The states at the Fermi level are averaged over about 0.1 eV.", "A label such as Cl1 counts that element's sites, in the structure's order.", "The formation energy is relative to bcc Fr (a calculated form, as the solid has never been made), fcc In and Cl₂ molecules.", "Our list of phases has no other structure of this formula, so none was compared.", "Nearly all the compounds of Fr from which the hull is built are copies of like elements' compounds, so a missing competing phase is likelier than usual.", "Francium has no stable isotope, so this crystal is radioactive."], "values": {"formation_energy_eV_per_atom": -1.864, "energy_above_hull_meV_per_atom": 60, "band_gap_eV": 0.0, "states_at_fermi_level_per_eV_per_atom": 0.12, "unenhanced_sommerfeld_coefficient_mJ_per_K2_per_mol_of_atoms": 0.28, "density_g_per_cm3": 4.67, "volume_Å3_per_atom": 35.68, "magnetic_order": "none", "formation_energy_with_spin_orbit_eV_per_atom": -1.862, "band_gap_with_spin_orbit_eV": 0.0, "states_at_fermi_level_with_spin_orbit_per_eV_per_atom": 0.12, "dimensions_of_bonding": 3, "is_polar": false, "nearest_neighbours_Å": {"In–Cl": 2.66, "Fr–Cl": 3.5}, "neighbours": {"Fr": "9 Cl (1 at 3.50, 4 at 3.67 and 4 at 3.78 Å)", "In": "6 Cl (4 at 2.66 and 2 at 2.77 Å) [InCl₆ octahedron]", "Cl1": "2 In at 2.66 Å (180° apart) and 4 Fr at 3.67 Å", "Cl2": "1 In at 2.77 Å and 5 Fr (1 at 3.50 and 4 at 3.78 Å)"}, "lowest_mixture_of_other_formulas": [{"formula": "Fr3In2Cl9", "space_group": "R-3c", "share_of_atoms": 0.667, "formation_energy_eV_per_atom": -1.916, "structure_is_by_analogy": true}, {"formula": "FrCl", "space_group": "Pm-3m", "share_of_atoms": 0.286, "formation_energy_eV_per_atom": -2.266, "structure_is_by_analogy": true}, {"formula": "In", "share_of_atoms": 0.048}], "energy_above_that_mixture_meV_per_atom": 60}, "structure": {"cell": {"a": 5.329, "c": 17.589}, "sites": [["Fr", "4e", 0, 0, 0.3564], ["In", "2a", 0, 0, 0], ["Cl", "4c", 0, 0.5, 0], ["Cl", "4e", 0, 0, 0.1575]], "relaxed_in": "r²SCAN+rVV10", "before_relaxation": {"source": "a guess, made by putting other elements into another crystal's structure, with its cell estimated from like compounds, by learned potentials and a fit to DFT's volumes", "space_group": "I4/mmm", "cell": {"a": 5.412, "c": 17.662}, "sites": [["Fr", "4e", 0, 0, 0.3561], ["In", "2a", 0, 0, 0], ["Cl", "4c", 0, 0.5, 0], ["Cl", "4e", 0, 0, 0.1585]]}}, "notes_on_the_results": {"notes": ["Through its 6 Cl, In shares corners with 4 In (In–Cl–In 180°). That count leaves out Fr.", "The relaxed crystal is itself among the listed phases, one built by analogy with a form of Cs₂InCl₄.", "No moments survive from a start with parallel spins."]}, "run_times": {"relaxation_and_ground_state": ["The learned potential PET-MAD, first guess at the structure, which DFT may not use (7 atoms): 11 s on 4 vCPUs (AMD EPYC).", "r²SCAN+rVV10 single point, 3 runs (7 atoms): from 18 s (72 k-points, light settings) to 51 s (36 k-points, spin-polarised) on 4 vCPUs (Intel Xeon), summing to 89 s.", "r²SCAN+rVV10 relaxation, 2 runs (7 atoms): 19 s (147 k-points, 7 steps) and 24 s (392 k-points, 4 steps) on 16 vCPUs.", "r²SCAN+rVV10 single point with band energies (7 atoms, 243 k-points, bands at 111 k-points): 14 s on 16 vCPUs (Intel Xeon).", "r²SCAN+rVV10 single point with density of states (7 atoms, 72 k-points, 576-point k-mesh for the density of states): 35 s on 4 vCPUs (Intel Xeon).", "r²SCAN+rVV10+SOC single point with density of states (7 atoms, 72 k-points, 576-point k-mesh for the density of states): 70 s on 16 vCPUs (Intel Xeon).", "Together these used 43 vCPU-minutes."]}}